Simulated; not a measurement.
{"formula": "V5B2S", "space_group": "I4/mcm", "property": "Bader charges", "method": {"name": "r²SCAN, with Bader's analysis of the density", "program": "our DFT code", "known_error": "In our tests on over 100 crystals, our DFT code's and VASP's mean charges of an element differed by 0.01 e in the median, and by about 0.3 e at most, in perchlorates, where our DFT code's match a calculation with all the electrons."}, "notes": ["A Bader charge is not an oxidation state: in a salt it's usually smaller, and in an alloy it also counts how the atoms share the space.", "Our own script averages the atoms' charges, and gives any maximum of the density on a bond between two like atoms of a non-metal or metalloid to those atoms.", "Electrons between the atoms, as in an electride, count as an atom's unless the density has a maximum there."], "structure": {"cell": {"a": 5.682, "c": 10.5}, "sites": [["V", "4c", 0, 0, 0], ["V", "16l", 0.169, 0.669, 0.1409], ["B", "8h", 0.3843, 0.8843, 0], ["S", "4a", 0, 0, 0.25]], "relaxed_in": "r²SCAN", "starting_structure": "a guess, made by putting other elements into another crystal's structure, and relaxing or resizing it with learned potentials"}, "values": {"mean_charges_e": {"V": 0.89, "B": -1.39, "S": -1.68}, "mean_basin_volumes_Å3": {"V": 9.7, "B": 10.2, "S": 15.8}}, "ground_state": {"method": "r²SCAN", "program": "our DFT code", "energy_above_hull_meV_per_atom": 0, "magnetic_order": "none"}, "run_times": {"this_property": ["Our DFT code, r²SCAN single point with Bader charges (16 atoms, 600 k-points): 52 s on 4 vCPUs (AMD EPYC)."]}}